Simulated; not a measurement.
{"reaction": "Ru(CH3)Cp(CO) + N2H4 → Ru(CH3)(NH2)2Cp(CO)", "what": "Oxidative addition in the gas: the metal inserts into the N–NH2 bond of N2H4.", "abbreviations": {"Cp": "cyclopentadienyl, C5H5"}, "about": "One reaction of two uncharged molecules in the gas. The first is a precursor for atomic layer or chemical vapour deposition, a fragment of one or the product of its earlier exchanges, and the other a co-reactant, etchant, by-product or radical that it may meet. Such reactions run where doses overlap, and are only analogues of those on a surface. The reaction was listed by rule, so the same pair may react faster in another way, and its molecules may never have been made. Each is taken as a monomer, though some, such as BH3 and many of Al's, dimerise. Formulas show which atoms are joined, and no multiple bonds.", "method": {"program": "PySCF 2.15.1, in Gaussian basis sets with density fitting. Elements beyond Kr have scalar-relativistic core potentials, and lighter ones no relativity.", "search": "The learned potential OrbMol-v2 searched each molecule's shapes, conformers and spins. It sought the path from random guesses with the bonds half made, and by drawing the free molecules together, and followed each saddle down on both sides. Isomers of one complex are taken to interconvert freely.", "structures": "The lowest few forms of each molecule and the lowest path's saddles were relaxed in ωB97X-D3(BJ), in def2-TZVP with def2-SVP on C and H. So were that path's intermediates, and the reactants' complex and the deepest one where the potential binds them by over 34 kJ/mol, in one whole spin. That functional also gave the harmonic vibrations (by finite differences), the dipoles, the Mayer bond orders and the Hirshfeld charges, whose free atoms are spherical, spin-restricted Hartree–Fock ones.", "energies": "Single points on those structures in def2-TZVPD, with no counterpoise correction. ωB97M-V is the main method, and each molecule has the spin that is lowest in it. Open shells are unrestricted, and so is a singlet saddle, pair's complex or molecule with a partly filled d shell, where ωB97X-D3(BJ) finds that lower. Those states were tested for stability only in that functional, from which the others start. The d⁰ molecules of Cr, Ru and Os were tested too, unless a doubt says otherwise, but are taken as open shells only where all four functionals prefer that by 8 kJ/mol or more, since exact exchange favours it. Other singlet molecules are restricted and untested. r²SCAN has no exact exchange, and usually puts barriers too low. Spin–orbit coupling is left out, but for the levels of free O, OH and halogen atoms, which are from separate first-order PBE0 runs in our DFT code.", "thermal_terms": "Ideal gases at 1 bar, of rigid rotors with unscaled harmonic vibrations, each in one conformer. The entropy of modes under about 100 cm⁻¹ is damped by Grimme's formula. All the methods share these terms."}, "known_errors": ["Against measurements on small molecules, ωB97M-V missed three of our five marks. Its reaction enthalpies are off by 7 kJ/mol on average (8%) in 27 cases with no transition metal, which passed, and by 20 (24%) in 14 with one, which missed. Its 16 rates of abstraction are off threefold on average, which passed. Its 12 other rates are off twentyfold, and their changes between like cases by 106%, which missed. The worst are its only two of transition metals: Ti(NMe2)4 with NH3 is ten million times too slow, for no known reason, and Fe(CO)4 with H2, which changes spin, 20,000 times too fast. Its 20 activation energies are off by 7 kJ/mol (42%), which missed. In that order CCSD(T), which lacks that Ti case, is off by 6%, 16%, elevenfold, eightfold and 21%. Four more cases have no calculated rate. Nearly all the rates are of silanes and germanes, and none is of Mo, W, Ru, Rh or Ir, nor of an exchange between centres, a silylation, an addition to an oxo or a transfer of O.", "In 47 random cases with a rate, most of them small, a separate search from other random starts gave one over ten times higher in 1 (2%), by 300,000 times, and over ten times lower in 2.", "DFT refines only the potential's lowest saddle for a stage, unless that fails. "], "molecules": {"Ru(CH3)Cp(CO)": {"spin": "singlet", "charges_e": ["Ru +0.32"], "dipole_D": 2.62, "symmetry_number": 1}, "N2H4": {"spin": "singlet", "reacting_bonds": ["N–N 1.42 Å, order 1.08"], "charges_e": ["N -0.23"], "dipole_D": 2.04, "symmetry_number": 2}, "Ru(CH3)(NH2)2Cp(CO)": {"spin": "singlet", "reacting_bonds": ["Ru–N 2.04 Å, order 0.92", "Ru–N 2.08 Å, order 0.87"], "charges_e": ["Ru +0.49"], "dipole_D": 2.57, "symmetry_number": 1}}, "the_parted_bond_in_the_product": "N–N 2.64 Å, order 0.00", "reaction_enthalpy_at_298_K_kJ_mol": {"ωB97M-V": -52.0, "PW6B95-D3(BJ)": -54.3, "PBE0-D3(BJ)": -57.5, "r²SCAN-D4": -96.2, "range": "44.2 kJ/mol, 68% of their mean size", "signs": "agree"}, "of_which_zero_point_kJ_mol": 6.8, "reaction_entropy_at_298_K_J_mol_K": -186.8, "ωB97M-V_reaction_free_energy_at_1_bar_kJ_mol": {"100 °C": 17.5, "200 °C": 35.5, "300 °C": 53.2, "400 °C": 70.5}, "doubts": ["A single product has to lose its energy in collisions, so at a reactor's low pressure the rate can be far lower, or the product may fall apart in another way.", "Some of these results are doubtful; see the notes after them."], "notes_on_the_results": {"doubts": ["At 100 °C and 1 bar a complex's free energy in ωB97M-V is 64 kJ/mol under both the free reactants' and the products'. So once collisions have cooled it the pair can be held there, and the products may come far more slowly than this rate, which counts only free reactants."]}, "run_times": ["search over shapes, conformers and spins, with the learned potential OrbMol-v2, 3 runs (6 to 23 atoms): 16 to 258 s each on 4 vCPUs (AMD EPYC).", "ωB97X-D3(BJ) relaxations and vibrations, and single points in four functionals, in PySCF (17 atoms): 2,009 s on 8 vCPUs (AMD EPYC).", "ωB97X-D3(BJ) relaxations and vibrations, and single points in four functionals, in PySCF (6 atoms): 35 s on 4 vCPUs (AMD EPYC).", "ωB97X-D3(BJ) relaxations and vibrations, and single points in four functionals, in PySCF (23 atoms): 5,763 s on 16 vCPUs (Intel Xeon).", "search for a reaction's path, with the learned potential OrbMol-v2, 3 runs (23 atoms): 1,583 to 2,078 s each on 16 vCPUs (AMD EPYC).", "ωB97X-D3(BJ) saddle search and vibrations, and single points in four functionals, in PySCF (23 atoms): 13,687 s on 8 vCPUs (AMD EPYC).", "ωB97X-D3(BJ) relaxation of a complex, its vibrations, and single points in four functionals, in PySCF (23 atoms): 3,611 s on 8 vCPUs (AMD EPYC)."]}